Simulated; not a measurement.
{"property": "how strain changes a point defect's energies", "host": "rutile SnO2", "formula": "SnO2", "defect": "Ti on a site of Sn", "symbol": "Ti_Sn", "method": "Plane-wave PAW DFT, in a supercell of 120 sites with one k-point away from Γ, Gaussian smearing of 0.01 eV and no symmetry, at 0 K and without vibrations, dispersion or spin–orbit coupling. Each charge starts from its own lowest site, structure and spin, which a search of many sites, rebonded shapes and random moves had found in r²SCAN and HSE06, without strain. HSE06 relaxed the atoms to 0.005 eV/Å without strain, and to 0.01 at each strain of the series. DD-r²SCAN, r²SCAN and HSEsol each moved the atoms again, without strain. Each method has its own lattice and elastic constants, and its cutoff's middle is 510 eV in HSE06, 570 eV in DD-r²SCAN, 570 eV in r²SCAN and 570 eV in HSEsol. DD-r²SCAN is a dielectric-dependent global hybrid on r²SCAN, whose 24.3% of exact exchange is the inverse of r²SCAN's optical permittivity. G₀W₀ gives only the slope of the host's gap, on r²SCAN's orbitals and lattice and among 4×4×4 k-points, and warned that its gap or screening isn't converged. Each relaxed cell was searched for lower electronic states, with an open shell's net spin held. A strained one starts from the unstrained structure and magnetic order, so another form may come lower under strain. Dipoles come from the stress less the perfect supercell's, averaged over the defect's own symmetry. Charged formation energies have Kumagai and Oba's correction, with r²SCAN's static permittivity and its slope in the strain. Their dipoles take the band edge's own slope, in place of the program's estimated offset.", "known_error": "Against measurements, and as a share of their mean size, HSE06 missed the volumes of 12 dopants in Si, Ge, GaAs and diamond by 20% on average, the pressure shifts of 16 levels in Si, Ge, GaAs and InP by 19%, and the traceless dipoles of 6 defects in Si and diamond by 26%, with every clear sign right. Most of those levels' shifts are largely the band's own. No other host was checked, and so no oxide or nitride.", "definitions": "Strain and stress are positive in tension. The conventional cell's a lies along x and its b in the plane of x and y, and tensors are listed as xx, yy, zz, yz, xz and xy. The elastic dipole is minus the formation energy's slope in the strain, with the atoms' chemical potentials fixed. The relaxation volume is that energy's slope in the pressure, where 1 Å³ is 6.24 meV/GPa. It's the crystal's change of volume at a fixed number of sites. An atom's listed neighbours are only its nearest, and may leave out bonds that are over about a tenth longer. A charged defect's values depend on where its electrons go, and have the Fermi level tied to the valence band's top unless they name the conduction band. Where a strain splits either edge, dipoles and slopes take its mean, while the series takes the highest valence state and the lowest conduction one. Under biaxial strain the crystal is a film on the named plane with a free face, and under uniaxial stress a bar along the named direction with free sides, both by linear elasticity. The values hold only for the printed form and its copies under the host's symmetry. Any form on an unlike site or along an unlike bond wasn't strained, though it can lie close in energy and have slopes of the other sign.", "notes": ["All the methods share a supercell and k-point that needn't have the host's symmetry. Where an unpaired electron has nearly equal orbitals to choose from, that can pick one or turn the dipole.", "r²SCAN has no value for the charge +1, since a carrier spread over the supercell."], "host_crystal": {"space_group": "P4_2/mnm", "a_b_c_Å": {"HSE06": [4.755, 4.755, 3.188], "DD-r²SCAN": [4.721, 4.721, 3.172], "r²SCAN": [4.76, 4.76, 3.201], "HSEsol": [4.718, 4.718, 3.172]}, "volume_per_atom_Å3": {"HSE06": 12.01, "DD-r²SCAN": 11.78, "r²SCAN": 12.08, "HSEsol": 11.77}, "bulk_modulus_GPa": {"HSE06": 206, "DD-r²SCAN": 227, "r²SCAN": 203, "HSEsol": 220}, "elastic_constants_in_HSE06_GPa": {"C11": 259, "C12": 173, "C13": 155, "C33": 454, "C44": 101, "C66": 206}, "band_gap_eV": {"HSE06": 2.94, "DD-r²SCAN": 4.32, "r²SCAN": 1.78, "HSEsol": 3.08}, "gap_under_pressure_meV_per_GPa": {"HSE06": 55.0, "DD-r²SCAN": 53.7, "r²SCAN": 53.5, "HSEsol": 53.4, "G₀W₀": 69.0}, "dipole_to_add_per_unit_charge_for_the_conduction_band_in_HSE06_eV": [10.5, 10.5, 15.2, 0.0, 0.0, 0.0]}, "states": [{"charge": 1, "net_spin_μB": 1, "structure_in_HSE06": {"point_group_within_0.04_Å": "mm2", "in_words": "One Ti has 5 O at 1.84 to 1.96 Å and 1 O at 2.21 Å, and lies 0.22 Å from a site of Sn, which in the perfect crystal has 6 neighbours at a mean 2.06 Å. The largest moments, in μB, are 0.83 on O.", "nearest_atoms_Å": ["Ti 0.00 0.00 0.00", "O -1.31 -1.30 0.00", "O -0.74 1.04 1.49", "O 1.05 -0.74 -1.49", "O 1.05 -0.74 1.49", "O -0.74 1.04 -1.49", "O 1.56 1.56 0.00"]}, "Bader_charges_and_volumes_in_HSE06": "Ti +2.46 e and 6.9 Å³; the perfect host's O -1.32 e and 13.1 Å³; the perfect host's Sn +2.64 e and 9.8 Å³", "elastic_dipole_eV": {"HSE06": [-4.2, -4.2, -6.2, 0.0, 0.0, 4.9], "DD-r²SCAN": [-4.1, -4.1, -6.1, 0.0, 0.0, 5.4], "HSEsol": [-4.6, -4.6, -6.6, 0.0, 0.0, 4.4]}, "relaxation_volume_Å3": {"HSE06": -3.5, "DD-r²SCAN": -3.2, "HSEsol": -3.6}, "relaxation_volume_with_the_Fermi_level_at_the_conduction_band_Å3": {"HSE06": 5.3, "DD-r²SCAN": 5.5, "HSEsol": 4.9}, "slopes_of_the_formation_energy": {"meV_per_%_of_biaxial_strain": {"(0 0 1)": {"HSE06": 42, "DD-r²SCAN": 41, "HSEsol": 46}}, "meV_per_%_of_strain_under_uniaxial_stress": {"[1 0 0]": {"HSE06": 9, "DD-r²SCAN": 8, "HSEsol": 9}}}}, {"charge": 0, "net_spin_μB": 0, "structure_in_HSE06": {"point_group_within_0.1_Å": "mmm", "in_words": "One Ti has 6 O at 1.97 to 2.00 Å, and lies on a site of Sn, which in the perfect crystal has 6 neighbours at a mean 2.06 Å.", "nearest_atoms_Å": ["Ti 0.00 0.00 0.00", "O -0.90 0.90 1.51", "O 0.90 -0.90 -1.51", "O 0.90 -0.90 1.51", "O -0.90 0.90 -1.51", "O -1.41 -1.41 0.00", "O 1.41 1.41 0.00"]}, "Bader_charges_and_volumes_in_HSE06": "Ti +2.49 e and 6.9 Å³", "elastic_dipole_eV": {"HSE06": [-6.0, -6.0, -9.4, 0.0, 0.0, -0.4], "DD-r²SCAN": [-6.2, -6.2, -9.5, 0.0, 0.0, -0.5], "r²SCAN": [-5.7, -5.7, -9.0, 0.0, 0.0, -0.4], "HSEsol": [-6.3, -6.3, -9.7, 0.0, 0.0, -0.4]}, "relaxation_volume_Å3": {"HSE06": -5.1, "DD-r²SCAN": -4.8, "r²SCAN": -4.9, "HSEsol": -5.0}, "slopes_of_the_formation_energy": {"meV_per_%_of_biaxial_strain": {"(0 0 1)": {"HSE06": 57, "DD-r²SCAN": 57, "r²SCAN": 51, "HSEsol": 58}}, "meV_per_%_of_strain_under_uniaxial_stress": {"[1 0 0]": {"HSE06": 12, "DD-r²SCAN": 11, "r²SCAN": 10, "HSEsol": 11}}}}], "levels": [{"transition": "(+1/0)", "above_the_valence_band_eV": {"HSE06": 0.27, "DD-r²SCAN": 0.87, "HSEsol": 0.18}, "growth_of_its_distance_from_the_valence_band_meV_per_GPa": {"HSE06": -10, "DD-r²SCAN": -10, "HSEsol": -9}, "growth_of_its_distance_from_the_conduction_band_meV_per_GPa": {"HSE06": 65, "DD-r²SCAN": 64, "HSEsol": 62}}], "agreement_of_the_methods": "Each of the defect's volumes and slopes has 3 to 4 methods. Of the 9 that aren't close to zero, they agree on every sign, and their range is a median 12% of the largest size. They agree on the order of the charges' volumes.", "series_in_HSE06": {"hydrostatic_pressure": {"volume_change_%": [-1.5, 0.0, 1.5], "pressure_GPa": [3.22, 0.0, -2.96], "band_gap_eV": [3.117, 2.944, 2.778], "charge_+1": {"change_in_formation_energy_meV": [-71, 0, 65], "the_same_at_the_conduction_band_meV": [102, 0, -101], "mean_distance_from_Ti_to_its_5_nearest_O_Å": [1.931, 1.938, 1.944]}, "charge_0": {"change_in_formation_energy_meV": [-102, 0, 97], "mean_distance_from_Ti_to_its_6_nearest_O_Å": [1.972, 1.981, 1.99]}, "(+1/0)_above_the_valence_band_eV": [0.239, 0.27, 0.302]}, "biaxial_strain_on_(0 0 1)": {"strain_%": [-2.0, -1.0, 0.0, 1.0, 2.0], "stress_GPa": [-6.99, -3.38, 0.0, 3.14, 6.02], "volume_change_per_unit_strain": 1.32, "band_gap_eV": [3.184, 3.058, 2.944, 2.844, 2.76], "rise_of_the_valence_top_beyond_its_mean_slope_meV": [-8, -2, 0, -2, -9], "charge_+1": {"change_in_formation_energy_meV": [-103, -47, 0, 36, 60], "the_same_at_the_conduction_band_meV": [137, 67, 0, -64, -124], "mean_distance_from_Ti_to_its_5_nearest_O_Å": [1.933, 1.935, 1.938, 1.939, 1.941]}, "charge_0": {"change_in_formation_energy_meV": [-128, -60, 0, 53, 97], "mean_distance_from_Ti_to_its_6_nearest_O_Å": [1.968, 1.975, 1.981, 1.988, 1.994]}, "(+1/0)_above_the_valence_band_eV": [0.244, 0.256, 0.27, 0.286, 0.307]}, "uniaxial_stress_along_[1 0 0]": {"strain_%": [-1.0, 0.0, 1.0], "stress_GPa": [-1.34, 0.0, 1.36], "volume_change_per_unit_strain": 0.27, "band_gap_eV": [2.968, 2.944, 2.923], "charge_+1": {"change_in_formation_energy_meV": [-12, 0, 6], "the_same_at_the_conduction_band_meV": [12, 0, -15], "mean_distance_from_Ti_to_its_5_nearest_O_Å": [1.937, 1.938, 1.938]}, "charge_0": {"change_in_formation_energy_meV": [-12, 0, 12], "mean_distance_from_Ti_to_its_6_nearest_O_Å": [1.98, 1.981, 1.983]}, "(+1/0)_above_the_valence_band_eV": [0.27, 0.27, 0.276]}}, "run_times": ["HSE06 relaxation and search for lower states of the perfect supercell, in the DFT code (120 atoms): 27 s on one H200.", "HSE06 relaxation and search for lower states, in the DFT code, 2 runs (120 atoms): 1,753 to 2,575 s each on 8 vCPUs (AMD EPYC 9755).", "HSE06 relaxations and searches for lower states under strain of the perfect supercell, in the DFT code, 2 runs (120 atoms): 42 to 43 s each on one H200.", "HSE06 relaxations and searches for lower states under strain of the perfect supercell, in the DFT code (120 atoms): 67 s on one H100.", "HSE06 relaxations and searches for lower states under strain, in the DFT code, 2 runs (120 atoms): 8,428 to 10,363 s each on 8 vCPUs (Intel Xeon).", "DD-r²SCAN relaxation and search for lower states of the perfect supercell, in the DFT code (120 atoms): 31 s on one H200.", "DD-r²SCAN relaxation and search for lower states, in the DFT code, 2 runs (120 atoms): 842 to 995 s each on 16 vCPUs (AMD EPYC, Intel Xeon).", "r²SCAN relaxation and search for lower states of the perfect supercell, in the DFT code (120 atoms): 69 s on 8 vCPUs (AMD EPYC).", "r²SCAN relaxation and search for lower states, in the DFT code, 2 runs (120 atoms): 159 to 260 s each on 8 vCPUs (Intel Xeon).", "HSEsol relaxation and search for lower states of the perfect supercell, in the DFT code (120 atoms): 30 s on one H200.", "HSEsol relaxation and search for lower states, in the DFT code, 2 runs (120 atoms): 1,487 to 2,208 s each on 16 vCPUs (AMD EPYC 9755, Intel Xeon Platinum 8259CL)."]}